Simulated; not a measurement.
{"material": "I-4m2 KGa₃(112) on P4mm BaTiO₃(100)", "family": "junctions of semiconductors and insulators", "design": {"substrate": "BaTiO3", "film": "KGa3", "fit": 1}, "method": "One abrupt interface between two stoichiometric slabs in vacuum, at 0 K, with the film strained to the substrate. Indices are on the axes of each space group's standard setting. Each crystal was relaxed beforehand in r²SCAN+rVV10 in VASP. The learned potential PET-MAD ranked its faces and endings, and with D3 chose the arrangement, and but for magnetic metals and some other magnets set the film's thinning and inner displacements and each slab's far face, which DFT holds as they are. r²SCAN+rVV10 in our DFT code (PAW, 480 eV, dipole correction) relaxed up to 6 Å on each side of the interface, and the same atoms of each slab alone, for up to three pairs of endings. The values are those of the pair with the highest work of separation less the cost of its two cuts, which is the potential's less what the bare slabs gain in DFT. Band edges are those of the unstrained bulk crystals in HSE06, plus any spin–orbit shift from r²SCAN in VASP, lined up by the atoms' potentials in each slab's middle, and followed to the interface along any field there.", "check_against_measurements": {"summary": "The valence offsets were compared with published measurements on 103 pairs, whatever face was measured, and the conduction offsets on 40, many of them derived from measured gaps. They were 0.91 and 0.93 eV off (root mean square). Half of the valence offsets were within 0.38 eV, but 19 missed by over 1 eV, and the worst by 3.9 eV. Sorted afterwards, those with a face that is said to be made neutral by a partly filled plane, or with a warning of a field, did no better than predicting no change, and those with a gap of over 6 eV were about 1.2 eV off. The work and the dipole are unchecked. About a fifth of the library was added after this comparison: most of its magnets, ordered alloys and semimetals, every crystal of over 24 atoms, and those with Pr, Nd or a noble gas.", "properties": {"valence offset": {"bar": "missed, with a mean error in a change of 0.92 eV, against a bar of 0.35 and 1.76 for predicting no change", "least_change_taken_as_resolved": "0.95 eV"}, "conduction offset": {"bar": "missed, with a mean error in a change of 0.70 eV, against a bar of 0.35 and 1.42 for predicting no change", "least_change_taken_as_resolved": "0.95 eV"}}}, "known_limit": "Our DFT code often warns that a k-mesh, which is shifted off Γ, lacks the crystal's symmetry. For 107 bulk crystals with that warning, the HSE06 gaps were within 0.1 eV of VASP's. Its effect on the slabs is untested.", "warnings": ["Nothing tests how far the two crystals would react in time, or whether this interface could be grown. Other faces, endings or oxygen contents can give very different values."], "caution": "Some of these results are doubtful; see the notes after them.", "substrate": {"formula": "BaTiO3", "space_group": "P4mm", "lattice_lengths_A": [3.976, 3.976, 4.038], "face": "(100)", "cells_in_the_ending": 1, "outer_planes_before_relaxing": "TiO₂, BaO at 2.0 Å", "on_the_relaxed_bare_face": "each element's outermost atom lies at a depth of 0.0 Å for O, 0.1 Å for Ti and 1.9 Å for Ba", "hse06_gap_eV": 3.28, "r2scan_rvv10_gap_without_spin_orbit_coupling_eV": 2.21, "spin_orbit_coupling_included": true, "bare_ionisation_energy_eV": 7.46, "bare_electron_affinity_eV": 4.17}, "film": {"formula": "KGa3", "space_group": "I-4m2", "lattice_lengths_A": [6.18, 6.18, 14.661], "face": "(112)", "cells_in_the_ending": 1, "outer_planes_before_relaxing": "Ga, Ga at 0.5 Å, KGa at 0.9 Å, Ga at 1.5 Å (the cut goes through a plane of Ga₂, and leaves it partly filled, with Ga)", "on_the_relaxed_bare_face": "each element's outermost atom lies at a depth of 0.0 Å for Ga and 0.6 Å for K", "note": "The lattice lengths are the unstrained crystal's, and the bare levels the strained film's.", "hse06_gap_eV": 0.52, "r2scan_rvv10_gap_without_spin_orbit_coupling_eV": 0.38, "spin_orbit_coupling_included": true, "bare_ionisation_energy_eV": 3.71, "bare_electron_affinity_eV": 3.19}, "fit": "1 cell of KGa₃(112) on 5 of BaTiO₃(100), with [11-1] along [02-1], in 80.3 Å² and 197 atoms; the film is strained by +4.7% and +2.8% in the plane and −2.5% along its normal", "values": {"valence_offset_eV": 3.19, "conduction_offset_eV": 0.43, "work_of_separation_J_per_m2": 0.9, "shortest_distance_across_A": 1.93, "interface_dipole_eV": -0.56, "alignment": "staggered (type II), with the lower conduction edge in BaTiO₃ and the higher valence edge in KGa₃"}, "standard_errors": {"valence_offset_eV": 0.2, "conduction_offset_eV": 0.2, "interface_dipole_eV": 0.2}, "definitions": {"valence_offset_eV": "The film's valence edge less the substrate's.", "conduction_offset_eV": "The film's conduction edge less the substrate's.", "work_of_separation_J_per_m2": "The energy to part the interface into two relaxed slabs, with the film still strained.", "shortest_distance_across_A": "The shortest distance between an atom of the substrate and one of the film.", "interface_dipole_eV": "How far joining raises the film's levels against the substrate's, from where a common vacuum level puts them.", "standard_errors": "Rough allowances for tied endings, a field in a slab, charge in r²SCAN's bands or a semimetal's gap on the k-mesh. They aren't statistical, and leave out the method's own error."}, "search": ["the learned potential PET-MAD, with D3's dispersion, relaxed 32 placings of 2 pairs of endings, and has a work of separation of 1.00 J/m² for this one", "BaTiO₃ ends, before relaxing and in one cell of its face, in TiO₂, BaO at 2.0 Å", "KGa₃ ends, before relaxing and in one cell of its face, in Ga, Ga at 0.5 Å, KGa at 0.9 Å, Ga at 1.5 Å (the cut goes through a plane of Ga₂, and leaves it partly filled, with Ga)"], "other_endings": ["in the same DFT with BaTiO₃ ending in BaO, TiO₂ at 2.0 Å, which ranks 0.37 J/m² behind: valence offset +2.26 eV, conduction offset −0.50 eV, dipole +2.14 eV and work of separation 0.53 J/m², with a bare ionisation energy of 3.83 eV for BaTiO₃ and Ga–O nearest across (its joined cell's furthest atom, of Ga, moved 0.55 Å; less sure, for next to no gap in the joined cell and states deep in a bare slab's gap)"], "bonding": "shortest distance across 1.93 Å (Ga–O, the film's atom first); contacts within 1.17 times their covalent radii and 0.7 Å of both atoms' shortest: Ga–O 2.5 per nm² at 1.93–1.95 Å, K–O 10.0 per nm² at 2.63–3.14 Å, Ga–Ti 1.2 per nm² at 3.00 Å, K–Ti 1.2 per nm² at 3.27 Å", "structure": {"cell_A": [[-7.952, 4.038, 0.0], [-3.976, -8.076, 0.0], [0.0, 0.0, 56.0]], "symbols": "Ba O Ti O O Ba O Ti O O Ba O Ti O O Ba O Ti O O Ba O Ti O O Ba O Ti O O Ba O Ti O O Ba O Ti O O Ba O Ti O O Ba O Ti O O Ba O Ti O O Ba O Ti O O Ba O Ti O O Ba O Ti O O Ba O Ti O O Ba O Ti O O Ba O Ti O O Ba O Ti O O Ba O Ti O O Ba O Ti O O Ba O Ti O O Ba O Ti O O Ba O Ti O O Ba O Ti O O Ba O Ti O O Ga Ga K Ga Ga K Ga Ga Ga K Ga Ga Ga Ga K Ga Ga K Ga Ga Ga K Ga Ga Ga Ga K Ga Ga K Ga Ga Ga K Ga Ga Ga Ga K Ga Ga K Ga Ga Ga K Ga Ga Ga Ga K Ga Ga K Ga Ga Ga K Ga Ga Ga Ga K Ga Ga K Ga Ga Ga K Ga Ga", "substrate_atoms": 125, "positions_from_the_learned_potential_A": [[-7.94, -4.02, 7.52], [-5.97, -2.07, 7.48], [-5.95, -1.96, 9.37], [-5.97, -0.07, 9.38], [-7.96, -2.06, 9.39], [-7.95, -4.02, 11.43], [-5.97, -2.07, 11.42], [-5.96, -1.95, 13.39], [-5.96, -0.08, 13.39], [-7.95, -2.06, 13.39], [-7.95, -4.03, 15.38], [-5.96, -2.06, 15.38], [-5.96, -1.95, 17.37], [-5.96, -0.08, 17.37], [-7.95, -2.06, 17.37], [-7.95, -4.03, 19.35], [-5.96, -2.06, 19.35], [-5.99, -1.95, 21.26], [-5.95, -0.09, 21.34], [-7.93, -2.07, 21.36], [-7.99, -4.04, 23.35], [-5.99, -2.01, 23.36], [-5.88, -2.02, 25.18], [-5.96, -0.24, 25.54], [-7.91, -2.24, 25.62], [-7.94, 0.02, 7.52], [-5.97, 1.97, 7.48], [-5.95, 2.07, 9.37], [-9.94, -4.11, 9.38], [-7.96, 1.98, 9.39], [-7.95, 0.01, 11.43], [-5.97, 1.97, 11.42], [-5.96, 2.09, 13.39], [-9.94, -4.12, 13.39], [-7.95, 1.97, 13.39], [-7.95, 0.01, 15.38], [-5.96, 1.97, 15.38], [-5.96, 2.09, 17.37], [-9.94, -4.12, 17.37], [-7.95, 1.97, 17.37], [-7.95, 0.01, 19.35], [-5.96, 1.97, 19.35], [-5.99, 2.07, 21.31], [-9.93, -4.13, 21.37], [-7.94, 1.97, 21.37], [-7.93, -0.01, 23.35], [-5.96, 1.93, 23.39], [-6.09, 2.17, 25.33], [-10.02, -4.13, 25.27], [-7.95, 1.9, 25.41], [-3.97, -4.02, 7.52], [-2.0, -2.07, 7.48], [-1.97, -1.96, 9.37], [-1.99, -0.07, 9.38], [-3.98, -2.06, 9.39], [-3.97, -4.02, 11.43], [-1.99, -2.07, 11.42], [-1.99, -1.95, 13.39], [-1.99, -0.08, 13.39], [-3.98, -2.06, 13.39], [-3.98, -4.03, 15.38], [-1.99, -2.06, 15.38], [-1.99, -1.95, 17.37], [-1.99, -0.08, 17.37], [-3.98, -2.06, 17.37], [-3.98, -4.03, 19.35], [-1.99, -2.06, 19.35], [-2.01, -1.95, 21.25], [-1.98, -0.1, 21.34], [-3.96, -2.07, 21.36], [-3.95, -4.03, 23.26], [-1.98, -2.08, 23.36], [-2.03, -2.02, 25.18], [-1.99, -0.26, 25.51], [-3.97, -2.15, 25.36], [-3.97, 0.02, 7.52], [-5.97, -6.11, 7.48], [-5.95, -6.0, 9.37], [-5.97, -4.11, 9.38], [-3.98, 1.98, 9.39], [-3.97, 0.01, 11.43], [-5.97, -6.1, 11.42], [-5.96, -5.99, 13.39], [-5.96, -4.12, 13.39], [-3.98, 1.97, 13.39], [-3.98, 0.01, 15.38], [-5.96, -6.1, 15.38], [-5.96, -5.99, 17.37], [-5.96, -4.12, 17.37], [-3.98, 1.97, 17.37], [-3.98, 0.01, 19.35], [-5.96, -6.1, 19.35], [-6.01, -6.0, 21.28], [-5.95, -4.13, 21.36], [-3.95, 1.97, 21.36], [-3.98, 0.04, 23.4], [-5.94, -6.18, 23.33], [-5.85, -5.88, 25.18], [-5.89, -4.11, 25.1], [-3.89, 1.94, 25.39], [-3.97, -8.06, 7.52], [-9.95, -2.07, 7.48], [-9.92, -1.96, 9.37], [-9.94, -0.07, 9.38], [-3.98, -6.1, 9.39], [-3.97, -8.06, 11.43], [-9.94, -2.07, 11.42], [-9.94, -1.95, 13.39], [-9.94, -0.08, 13.39], [-3.98, -6.1, 13.39], [-3.98, -8.06, 15.38], [-9.94, -2.06, 15.38], [-9.94, -1.95, 17.37], [-9.94, -0.08, 17.37], [-3.98, -6.1, 17.37], [-3.98, -8.06, 19.35], [-9.94, -2.06, 19.35], [-9.96, -1.97, 21.26], [-9.91, -0.1, 21.35], [-3.93, -6.11, 21.36], [-0.02, -0.01, 23.33], [-9.9, -2.04, 23.43], [-10.03, -1.94, 25.27], [-9.88, -0.13, 25.43], [-3.97, -6.16, 25.41], [-5.46, -2.09, 48.52], [-3.25, -0.65, 48.08], [-7.18, -5.12, 47.93], [-3.34, -3.25, 47.56], [-5.4, 0.33, 47.17], [-8.49, -1.12, 47.24], [-6.66, 2.5, 46.8], [-1.2, -1.38, 46.72], [-4.97, -1.89, 45.82], [-4.01, -6.13, 45.97], [-3.17, 0.01, 45.45], [-2.61, -2.74, 45.12], [-9.21, -4.5, 45.04], [-6.77, -3.23, 44.54], [-7.09, 0.33, 44.03], [-7.19, -5.9, 44.09], [-9.21, -2.51, 43.55], [-0.58, -0.23, 43.21], [-2.61, -4.36, 43.21], [-5.16, -4.57, 42.84], [-9.1, -4.96, 42.35], [-4.14, -0.99, 42.31], [-7.17, -2.98, 41.91], [-6.82, -5.71, 41.43], [-9.19, 0.62, 41.35], [-6.82, 1.87, 40.86], [-11.03, -2.49, 40.46], [-7.24, -0.85, 40.44], [-1.3, -1.42, 39.91], [-4.65, -3.21, 39.55], [-2.7, 0.73, 39.55], [-5.25, 0.52, 39.18], [-9.2, 0.14, 38.69], [-8.22, -3.97, 38.65], [-7.27, 2.12, 38.25], [-6.92, -0.62, 37.77], [-5.31, -6.4, 37.69], [-2.94, -5.14, 37.2], [-3.17, -1.43, 36.8], [-11.32, -3.83, 36.78], [-5.38, -4.4, 36.25], [-4.75, 1.88, 35.89], [-6.78, -2.25, 35.89], [-9.33, -2.46, 35.52], [-5.32, -6.88, 35.03], [-8.31, 1.12, 34.99], [-3.39, -4.9, 34.59], [-10.99, -3.6, 34.11], [-5.41, -1.31, 34.03], [-3.04, -0.05, 33.54], [-7.24, -4.41, 33.14], [-3.46, -2.77, 33.12], [-5.47, 0.7, 32.59], [-8.7, -0.83, 31.95], [-6.88, 2.8, 32.3], [-1.44, -1.43, 31.88], [-5.37, -1.73, 31.34], [-4.44, -6.12, 31.41], [-3.43, 0.14, 30.96], [-3.07, -2.55, 30.41], [-9.62, -4.22, 30.44], [-7.11, -2.98, 29.86], [-7.94, 0.13, 27.4], [-7.59, -5.75, 29.78], [-9.75, -2.31, 28.86], [-0.65, 0.28, 27.72], [-3.28, -4.32, 28.68], [-5.7, -4.42, 28.21], [-5.84, 2.77, 28.18], [-4.25, -0.73, 27.67], [-8.07, -3.18, 27.31], [-7.59, -5.62, 27.23]], "relaxed_positions_A": [[-7.94, -4.02, 7.52], [-5.97, -2.07, 7.48], [-5.95, -1.96, 9.37], [-5.97, -0.07, 9.38], [-7.96, -2.06, 9.39], [-7.95, -4.02, 11.43], [-5.97, -2.07, 11.42], [-5.96, -1.95, 13.39], [-5.96, -0.08, 13.39], [-7.95, -2.06, 13.39], [-7.95, -4.03, 15.38], [-5.96, -2.06, 15.38], [-5.96, -1.95, 17.37], [-5.96, -0.08, 17.37], [-7.95, -2.06, 17.37], [-7.95, -4.03, 19.35], [-5.96, -2.06, 19.35], [-5.98, -1.96, 21.28], [-5.96, -0.08, 21.35], [-7.94, -2.08, 21.36], [-7.98, -4.06, 23.35], [-5.99, -2.01, 23.38], [-5.87, -2.03, 25.2], [-5.98, -0.25, 25.56], [-7.96, -2.24, 25.61], [-7.94, 0.02, 7.52], [-5.97, 1.97, 7.48], [-5.95, 2.07, 9.37], [-9.94, -4.11, 9.38], [-7.96, 1.98, 9.39], [-7.95, 0.01, 11.43], [-5.97, 1.97, 11.42], [-5.96, 2.09, 13.39], [-9.94, -4.12, 13.39], [-7.95, 1.97, 13.39], [-7.95, 0.01, 15.38], [-5.96, 1.97, 15.38], [-5.96, 2.09, 17.37], [-9.94, -4.12, 17.37], [-7.95, 1.97, 17.37], [-7.95, 0.01, 19.35], [-5.96, 1.97, 19.35], [-5.98, 2.06, 21.3], [-9.94, -4.13, 21.38], [-7.94, 1.96, 21.37], [-7.93, -0.0, 23.36], [-5.98, 1.93, 23.43], [-6.06, 2.15, 25.33], [-10.02, -4.14, 25.31], [-7.99, 1.91, 25.42], [-3.97, -4.02, 7.52], [-2.0, -2.07, 7.48], [-1.97, -1.96, 9.37], [-1.99, -0.07, 9.38], [-3.98, -2.06, 9.39], [-3.97, -4.02, 11.43], [-1.99, -2.07, 11.42], [-1.99, -1.95, 13.39], [-1.99, -0.08, 13.39], [-3.98, -2.06, 13.39], [-3.98, -4.03, 15.38], [-1.99, -2.06, 15.38], [-1.99, -1.95, 17.37], [-1.99, -0.08, 17.37], [-3.98, -2.06, 17.37], [-3.98, -4.03, 19.35], [-1.99, -2.06, 19.35], [-2.0, -1.96, 21.27], [-1.99, -0.09, 21.34], [-3.97, -2.07, 21.36], [-3.94, -4.03, 23.28], [-1.98, -2.06, 23.37], [-2.0, -2.0, 25.19], [-2.02, -0.21, 25.49], [-3.98, -2.15, 25.37], [-3.97, 0.02, 7.52], [-5.97, -6.11, 7.48], [-5.95, -6.0, 9.37], [-5.97, -4.11, 9.38], [-3.98, 1.98, 9.39], [-3.97, 0.01, 11.43], [-5.97, -6.1, 11.42], [-5.96, -5.99, 13.39], [-5.96, -4.12, 13.39], [-3.98, 1.97, 13.39], [-3.98, 0.01, 15.38], [-5.96, -6.1, 15.38], [-5.96, -5.99, 17.37], [-5.96, -4.12, 17.37], [-3.98, 1.97, 17.37], [-3.98, 0.01, 19.35], [-5.96, -6.1, 19.35], [-5.99, -6.01, 21.3], [-5.96, -4.13, 21.38], [-3.97, 1.97, 21.37], [-3.98, 0.03, 23.4], [-5.96, -6.19, 23.34], [-5.84, -5.92, 25.19], [-5.91, -4.13, 25.12], [-3.95, 1.93, 25.41], [-3.97, -8.06, 7.52], [-9.95, -2.07, 7.48], [-9.92, -1.96, 9.37], [-9.94, -0.07, 9.38], [-3.98, -6.1, 9.39], [-3.97, -8.06, 11.43], [-9.94, -2.07, 11.42], [-9.94, -1.95, 13.39], [-9.94, -0.08, 13.39], [-3.98, -6.1, 13.39], [-3.98, -8.06, 15.38], [-9.94, -2.06, 15.38], [-9.94, -1.95, 17.37], [-9.94, -0.08, 17.37], [-3.98, -6.1, 17.37], [-3.98, -8.06, 19.35], [-9.94, -2.06, 19.35], [-9.95, -1.97, 21.28], [-9.92, -0.09, 21.36], [-3.95, -6.11, 21.37], [-0.0, -0.01, 23.33], [-9.9, -2.05, 23.43], [-10.0, -1.93, 25.26], [-9.89, -0.13, 25.4], [-3.97, -6.16, 25.39], [-5.52, -2.11, 48.61], [-3.32, -0.67, 48.16], [-7.24, -5.14, 48.01], [-3.41, -3.27, 47.65], [-5.46, 0.31, 47.25], [-8.56, -1.14, 47.33], [-6.72, 2.48, 46.89], [-1.27, -1.41, 46.8], [-5.03, -1.91, 45.9], [-4.08, -6.15, 46.06], [-3.24, -0.01, 45.53], [-2.67, -2.76, 45.21], [-9.28, -4.52, 45.13], [-6.83, -3.25, 44.63], [-7.15, 0.31, 44.12], [-7.25, -5.92, 44.18], [-9.28, -2.53, 43.64], [-0.64, -0.26, 43.3], [-2.67, -4.38, 43.3], [-5.22, -4.59, 42.92], [-9.17, -4.98, 42.44], [-4.21, -1.01, 42.4], [-7.24, -3.0, 42.0], [-6.89, -5.73, 41.52], [-9.26, 0.59, 41.43], [-6.89, 1.85, 40.95], [-11.09, -2.51, 40.55], [-7.31, -0.87, 40.52], [-1.37, -1.44, 40.0], [-4.72, -3.24, 39.64], [-2.77, 0.71, 39.64], [-5.32, 0.5, 39.26], [-9.27, 0.12, 38.78], [-8.28, -3.99, 38.74], [-7.34, 2.1, 38.34], [-6.98, -0.64, 37.86], [-5.38, -6.42, 37.77], [-3.01, -5.16, 37.29], [-3.24, -1.45, 36.89], [-11.38, -3.85, 36.86], [-5.44, -4.42, 36.34], [-4.81, 1.86, 35.98], [-6.84, -2.27, 35.98], [-9.39, -2.48, 35.6], [-5.39, -6.9, 35.12], [-8.38, 1.1, 35.08], [-3.46, -4.92, 34.68], [-11.06, -3.62, 34.2], [-5.48, -1.33, 34.11], [-3.11, -0.07, 33.63], [-7.31, -4.43, 33.23], [-3.53, -2.79, 33.2], [-5.54, 0.68, 32.68], [-8.73, -0.83, 31.98], [-6.94, 2.8, 32.37], [-1.47, -1.41, 31.94], [-5.39, -1.8, 31.4], [-4.48, -6.14, 31.43], [-3.52, 0.15, 31.08], [-3.07, -2.61, 30.51], [-9.67, -4.23, 30.51], [-7.12, -3.14, 30.0], [-7.96, 0.12, 27.38], [-7.63, -5.75, 29.84], [-9.74, -2.32, 28.91], [-0.5, 0.25, 27.58], [-3.26, -4.33, 28.77], [-5.65, -4.36, 28.13], [-5.83, 2.66, 28.28], [-4.21, -0.72, 27.68], [-8.05, -3.17, 27.32], [-7.58, -5.63, 27.24]], "largest_force_eV_per_A": 0.074}, "notes_on_the_results": {"warnings": ["The slab of BaTiO₃ carries a field, by which its levels are put 0.25 eV lower at the interface than in its middle. The values are less sure for that.", "Alone, the slab of KGa₃ has states deep in its gap, as a face that isn't fully reconstructed does. Its bare levels, the dipole and the work may therefore be far from a real surface's, and so may the line-up where the crystals hardly bond.", "In r²SCAN's narrower gaps the two crystals' bands overlap, so charge that passes between them may make the offsets too small.", "The joined cell has rearranged, moving an atom of K in KGa₃ by 2.3 Å, and another search could end elsewhere."]}, "run_times": ["structure search with the learned potential PET-MAD and D3 (197 atoms): 437 s on 16 vCPUs (AMD EPYC).", "r²SCAN+rVV10 potentials and edges of a bulk crystal in our DFT code, 2 runs (5 to 12 atoms): 7 to 23 s each on 16 vCPUs (Intel Xeon).", "HSE06 band edges of a bulk crystal in our DFT code, 2 runs (5 to 12 atoms): 14 to 25 s each on 16 vCPUs (Intel Xeon).", "r²SCAN+rVV10 relaxation of a slab in our DFT code, 5 runs (72 to 197 atoms): 103 to 832 s each on 16 vCPUs (Intel Xeon).", "r²SCAN+rVV10 single point of a slab in our DFT code, 2 runs (197 atoms): 339 to 615 s each on 60 vCPUs (Intel Xeon).", "r²SCAN+rVV10 single point of a slab in our DFT code, 3 runs (72 to 125 atoms): 117 to 182 s each on 16 vCPUs (AMD EPYC, Intel Xeon)."]}